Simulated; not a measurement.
{"material": "P6/mmm ZrB₂(11-20) on I-42m Ag₂BaGeS₄(100)", "family": "metals on semiconductors and insulators", "design": {"substrate": "Ag2BaGeS4", "film": "ZrB2", "fit": 1}, "method": "One abrupt interface between two stoichiometric slabs in vacuum, at 0 K, with the film strained to the substrate. Indices are on the axes of each space group's standard setting. Each crystal was relaxed beforehand in r²SCAN+rVV10 in VASP. The learned potential PET-MAD ranked its faces and endings, and with D3 chose the arrangement, and but for magnetic metals and some other magnets set the film's thinning and inner displacements and each slab's far face, which DFT holds as they are. r²SCAN+rVV10 in our DFT code (PAW, 480 eV, dipole correction) relaxed up to 6 Å on each side of the interface, and the same atoms of each slab alone, for up to three pairs of endings. The values are those of the pair with the highest work of separation less the cost of its two cuts, which is the potential's less what the bare slabs gain in DFT. Band edges are those of the unstrained bulk crystals in HSE06, plus any spin–orbit shift from r²SCAN in VASP, lined up by the atoms' potentials in each slab's middle, and followed to the interface along any field there.", "check_against_measurements": {"summary": "The barriers were compared with published measurements on 249 pairs, whatever face was measured and with a pair's two barriers related by its measured gap, and were 0.45 eV off for electrons and 0.53 for holes (root mean square), with the largest misses on wide gaps. Their differences between two substrates under one metal beat predicting none, though for electrons only narrowly without the gaps of over 5 eV, but those between two metals on one substrate didn't: they were 0.44 eV off against 0.38, though 70% of those measured at 0.2 eV or more had the right sign. The works were compared with those of 62 pairs, mostly from liquid drops on ceramics or glass and then raised by 28% (the median by which the solid metals' calculated surface energies exceed their liquids' measured surface tensions), and were 0.76 J/m² too high on average, most of all on nitrides, SiC and diamond, and their differences were worse than predicting none (1.04 against 0.54 J/m²). The dipole is unchecked. Where two metals' barriers were calculated to differ by 0.65 eV or more, the measured difference was typically a third of that, so a ranking of metals is the calculation's, and may not hold in real contacts. The 25 electron barriers that were calculated at 0.6 eV or less, with 1.5 eV or more for holes, were 0.5 eV too low on average. About a fifth of the library was added after this comparison: most of its magnets, ordered alloys and semimetals, every crystal of over 24 atoms, and those with Pr, Nd or a noble gas. Eleven electron barriers with those metals, seven of them Cr's, were then 0.77 eV off, or 0.43 without Cr on BN, which was 2.2 eV too low. Three more were stopped unfinished.", "properties": {"electron barrier": {"bar": "missed, with an error in a change of substrate of 0.63 eV, against a bar of 0.40 and 1.31 for predicting no change", "least_change_taken_as_resolved": "0.65 eV"}, "hole barrier": {"bar": "missed, with an error in a change of substrate of 0.80 eV, against a bar of 0.40 and 1.71 for predicting no change", "least_change_taken_as_resolved": "0.8 eV"}}, "failed": {"a barrier's change between two metals on one substrate": "an error of 0.44 eV, against a bar of 0.40 and 0.38 for predicting no change", "work of separation": "an error in a change of 1.04 J/m², against a bar of 0.45 and 0.54 for predicting no change"}}, "known_limit": "Against measurements of liquid metals on crystals with a gap, this method's works of separation did worse than predicting no change. They are those of ideal, clean faces, and can be many times the measured ones, above all on diamond, SiC and nitrides. Our DFT code often warns that a k-mesh, which is shifted off Γ, lacks the crystal's symmetry. For 107 bulk crystals with that warning, the HSE06 gaps were within 0.1 eV of VASP's. Its effect on the slabs is untested.", "warnings": ["Nothing tests how far the two crystals would react in time, or whether this interface could be grown. Other faces, endings or oxygen contents can give very different values."], "caution": "Some of these results are doubtful; see the notes after them.", "substrate": {"formula": "Ag2BaGeS4", "space_group": "I-42m", "lattice_lengths_A": [6.813, 6.813, 8.001], "face": "(100)", "cells_in_the_ending": 1, "outer_planes_before_relaxing": "S₂, Ag₂BaGe at 1.3 Å, S₂ at 2.6 Å", "on_the_relaxed_bare_face": "each element's outermost atom lies at a depth of 0.0 Å for S, 1.2 Å for Ge, 1.4 Å for Ag and 1.4 Å for Ba", "hse06_gap_eV": 1.63, "r2scan_rvv10_gap_without_spin_orbit_coupling_eV": 0.98, "spin_orbit_coupling_included": true, "bare_ionisation_energy_eV": 5.48, "bare_electron_affinity_eV": 3.86}, "film": {"formula": "ZrB2", "space_group": "P6/mmm", "lattice_lengths_A": [3.165, 3.165, 3.547], "face": "(11-20)", "cells_in_the_ending": 1, "outer_planes_before_relaxing": "ZrB₂, ZrB₂ at 1.6 Å", "on_the_relaxed_bare_face": "each element's outermost atom lies at a depth of 0.0 Å for Zr and 0.2 Å for B", "note": "The lattice lengths are the unstrained crystal's, and the bare levels the strained film's.", "bare_work_function_eV": 4.03}, "fit": "6 cells of ZrB₂(11-20) on 2 of Ag₂BaGeS₄(100), with [0001] along [010], in 109.0 Å² and 256 atoms; the film is strained by −2.7% and −4.0% in the plane and +1.1% along its normal", "values": {"electron_barrier_eV": 1.07, "hole_barrier_eV": 0.56, "work_of_separation_J_per_m2": 2.0, "shortest_distance_across_A": 1.87, "interface_dipole_eV": -0.89}, "standard_errors": {}, "definitions": {"electron_barrier_eV": "The substrate's conduction edge less the Fermi level.", "hole_barrier_eV": "The Fermi level less the substrate's valence edge.", "work_of_separation_J_per_m2": "The energy to part the interface into two relaxed slabs, with the film still strained.", "shortest_distance_across_A": "The shortest distance between an atom of the substrate and one of the film.", "interface_dipole_eV": "How far joining raises the film's levels against the substrate's, from where a common vacuum level puts them."}, "search": ["the learned potential PET-MAD, with D3's dispersion, relaxed 32 placings, and has a work of separation of 2.06 J/m² for this one", "Ag₂BaGeS₄ ends, before relaxing and in one cell of its face, in S₂, Ag₂BaGe at 1.3 Å, S₂ at 2.6 Å", "ZrB₂ ends, before relaxing and in one cell of its face, in ZrB₂, ZrB₂ at 1.6 Å"], "other_endings": [], "bonding": "shortest distance across 1.87 Å (B–S, the film's atom first); contacts within 1.17 times their covalent radii and 0.7 Å of both atoms' shortest: B–S 3.7 per nm² at 1.87–1.91 Å, B–Ge 0.9 per nm² at 2.18 Å, B–Ag 3.7 per nm² at 2.33–2.41 Å, Zr–S 2.8 per nm² at 2.48–2.91 Å, Zr–Ge 1.8 per nm² at 2.84–2.86 Å, Zr–Ag 2.8 per nm² at 2.98–3.04 Å, B–Ba 1.8 per nm² at 3.34–3.36 Å", "structure": {"cell_A": [[6.813, 0.0, 0.0], [0.0, 16.002, 0.0], [0.0, 0.0, 50.4]], "symbols": "S S Ag Ag Ba Ge S S S S Ag Ag Ba Ge S S S S Ag Ag Ba Ge S S S S Ag Ag Ba Ge S S S S Ag Ag Ba Ge S S S S Ag Ag Ba Ge S S S S Ag Ag Ba Ge S S S S Ag Ag Ba Ge S S S S Ag Ag Ba Ge S S S S Ag Ag Ba Ge S S S S Ag Ag Ba Ge S S S S Ag Ag Ba Ge S S S S Ag Ag Ba Ge S S S S Ag Ag Ba Ge S S Zr B B Zr B B Zr B B Zr B B Zr B B Zr B B Zr B B Zr B B Zr B B Zr B B Zr B B Zr B B Zr B B Zr B B Zr B B Zr B B Zr B B Zr B B Zr B B Zr B B Zr B B Zr B B Zr B B Zr B B Zr B B Zr B B Zr B B Zr B B Zr B B Zr B B Zr B B Zr B B Zr B B Zr B B Zr B B Zr B B Zr B B Zr B B Zr B B Zr B B Zr B B Zr B B Zr B B Zr B B Zr B B Zr B B Zr B B Zr B B", "substrate_atoms": 112, "positions_from_the_learned_potential_A": [[5.57, 5.39, 7.27], [1.23, 2.61, 7.27], [3.25, 2.58, 8.67], [3.55, 5.42, 8.67], [0.0, 16.0, 8.7], [6.81, 4.0, 8.46], [5.45, 2.77, 9.79], [1.36, 5.23, 9.79], [2.09, 1.25, 10.77], [4.72, 6.75, 10.77], [0.04, 6.13, 12.0], [6.77, 1.87, 11.99], [3.41, 4.0, 12.08], [3.41, 0.0, 12.04], [2.11, 6.75, 13.34], [4.7, 1.25, 13.34], [5.52, 5.25, 14.16], [1.29, 2.75, 14.16], [3.41, 2.0, 15.45], [3.41, 6.0, 15.45], [0.0, 0.0, 15.45], [0.0, 4.0, 15.45], [5.52, 2.75, 16.75], [1.29, 5.25, 16.75], [2.11, 1.25, 17.56], [4.7, 6.75, 17.56], [0.0, 6.0, 18.86], [0.0, 2.0, 18.86], [3.41, 4.0, 18.86], [3.41, 0.0, 18.86], [2.11, 6.75, 20.15], [4.7, 1.25, 20.15], [5.52, 5.25, 20.97], [1.29, 2.75, 20.97], [3.41, 2.0, 22.26], [3.41, 6.0, 22.26], [0.0, 0.0, 22.26], [0.0, 4.0, 22.26], [5.52, 2.75, 23.56], [1.29, 5.25, 23.56], [2.11, 1.25, 24.38], [4.7, 6.75, 24.38], [6.7, 5.92, 25.8], [6.75, 1.48, 25.48], [3.4, 4.0, 25.71], [3.44, 0.0, 25.68], [2.09, 6.6, 26.93], [4.74, 1.35, 26.88], [5.44, 4.89, 27.81], [2.02, 2.6, 28.9], [4.46, 3.3, 29.68], [4.16, 5.98, 29.62], [0.12, 0.11, 28.68], [0.27, 3.44, 29.96], [4.17, 0.5, 30.2], [0.69, 5.83, 30.24], [5.57, 13.39, 7.27], [1.23, 10.61, 7.27], [3.25, 10.58, 8.67], [3.55, 13.42, 8.67], [0.0, 8.0, 8.7], [6.81, 12.0, 8.46], [5.45, 10.77, 9.79], [1.36, 13.23, 9.79], [2.09, 9.25, 10.77], [4.72, 14.75, 10.77], [0.04, 14.13, 12.0], [6.77, 9.87, 11.99], [3.41, 12.0, 12.08], [3.41, 8.0, 12.04], [2.11, 14.75, 13.34], [4.7, 9.25, 13.34], [5.52, 13.25, 14.16], [1.29, 10.75, 14.16], [3.41, 10.0, 15.45], [3.41, 14.0, 15.45], [0.0, 8.0, 15.45], [0.0, 12.0, 15.45], [5.52, 10.75, 16.75], [1.29, 13.25, 16.75], [2.11, 9.25, 17.56], [4.7, 14.75, 17.56], [0.0, 14.0, 18.86], [0.0, 10.0, 18.86], [3.41, 12.0, 18.86], [3.41, 8.0, 18.86], [2.11, 14.75, 20.15], [4.7, 9.25, 20.15], [5.52, 13.25, 20.97], [1.29, 10.75, 20.97], [3.41, 10.0, 22.26], [3.41, 14.0, 22.26], [0.0, 8.0, 22.26], [0.0, 12.0, 22.26], [5.52, 10.75, 23.56], [1.29, 13.25, 23.56], [2.11, 9.25, 24.38], [4.7, 14.75, 24.38], [0.09, 14.25, 25.64], [6.78, 10.29, 25.65], [3.44, 12.02, 25.63], [3.36, 7.94, 25.7], [2.22, 14.7, 26.96], [4.54, 9.21, 27.14], [5.39, 13.42, 27.68], [1.26, 11.15, 27.6], [4.02, 8.66, 29.71], [4.03, 13.89, 29.72], [0.42, 8.44, 28.63], [6.48, 11.92, 28.97], [3.82, 11.16, 30.2], [1.02, 13.63, 30.16], [2.39, 4.4, 43.13], [4.1, 6.22, 42.97], [4.1, 2.58, 42.97], [2.39, 1.73, 41.45], [4.1, 3.52, 41.48], [4.1, 5.28, 41.47], [2.39, 4.4, 39.87], [4.1, 6.18, 39.85], [4.1, 2.62, 39.85], [2.39, 1.73, 38.26], [4.1, 3.52, 38.26], [4.1, 5.29, 38.26], [2.39, 4.4, 36.67], [4.1, 6.18, 36.67], [4.09, 2.62, 36.67], [2.4, 1.74, 35.07], [4.09, 3.51, 35.09], [4.09, 5.29, 35.09], [2.41, 4.4, 33.5], [4.1, 6.19, 33.46], [4.09, 2.61, 33.44], [2.39, 7.06, 31.81], [4.1, 3.57, 31.98], [4.09, 5.26, 31.94], [2.39, 15.07, 43.13], [4.1, 0.89, 42.97], [4.1, 13.25, 42.97], [2.39, 12.4, 41.45], [4.1, 14.19, 41.48], [4.1, 15.95, 41.47], [2.39, 15.07, 39.87], [4.1, 0.85, 39.85], [4.1, 13.29, 39.85], [2.39, 12.4, 38.26], [4.1, 14.18, 38.26], [4.1, 15.95, 38.26], [2.39, 15.07, 36.66], [4.1, 0.85, 36.66], [4.1, 13.29, 36.66], [2.39, 12.4, 35.07], [4.1, 14.18, 35.08], [4.1, 15.96, 35.06], [2.39, 15.08, 33.48], [4.09, 0.86, 33.43], [4.11, 13.26, 33.46], [2.39, 1.78, 31.63], [4.1, 14.17, 32.0], [4.1, 15.87, 31.96], [2.39, 9.73, 43.13], [4.1, 11.55, 42.97], [4.1, 7.91, 42.97], [2.39, 7.07, 41.45], [4.1, 8.86, 41.48], [4.1, 10.61, 41.47], [2.39, 9.74, 39.87], [4.1, 11.51, 39.85], [4.1, 7.96, 39.85], [2.39, 7.07, 38.26], [4.1, 8.85, 38.26], [4.1, 10.62, 38.26], [2.4, 9.74, 36.67], [4.1, 11.52, 36.66], [4.1, 7.95, 36.67], [2.39, 7.07, 35.08], [4.1, 8.85, 35.08], [4.1, 10.62, 35.07], [2.38, 9.72, 33.5], [4.1, 11.52, 33.45], [4.09, 7.93, 33.48], [2.4, 12.38, 31.84], [4.09, 8.84, 32.0], [4.09, 10.54, 31.96], [5.8, 4.4, 43.13], [0.69, 6.22, 42.97], [0.69, 2.58, 42.97], [5.8, 1.73, 41.45], [0.69, 3.52, 41.48], [0.69, 5.28, 41.47], [5.8, 4.4, 39.87], [0.69, 6.18, 39.85], [0.69, 2.62, 39.85], [5.8, 1.73, 38.26], [0.69, 3.52, 38.26], [0.69, 5.29, 38.26], [5.8, 4.4, 36.67], [0.69, 6.18, 36.67], [0.69, 2.62, 36.67], [5.79, 1.74, 35.07], [0.69, 3.51, 35.09], [0.69, 5.29, 35.08], [5.79, 4.41, 33.51], [0.69, 6.2, 33.47], [0.69, 2.61, 33.5], [5.81, 7.07, 31.83], [0.7, 3.53, 32.06], [0.69, 5.22, 32.02], [5.8, 15.07, 43.13], [0.69, 0.89, 42.97], [0.69, 13.25, 42.97], [5.8, 12.4, 41.45], [0.69, 14.19, 41.48], [0.69, 15.95, 41.47], [5.8, 15.07, 39.87], [0.69, 0.85, 39.85], [0.69, 13.29, 39.85], [5.8, 12.4, 38.26], [0.69, 14.18, 38.26], [0.69, 15.95, 38.26], [5.8, 15.07, 36.66], [0.69, 0.85, 36.67], [0.69, 13.29, 36.66], [5.8, 12.4, 35.06], [0.69, 14.18, 35.06], [0.69, 15.96, 35.09], [5.81, 15.07, 33.48], [0.7, 0.87, 33.47], [0.69, 13.29, 33.43], [5.79, 1.75, 31.83], [0.68, 14.32, 31.9], [0.69, 0.01, 31.98], [5.8, 9.73, 43.13], [0.69, 11.55, 42.97], [0.69, 7.91, 42.97], [5.8, 7.07, 41.45], [0.69, 8.86, 41.48], [0.69, 10.61, 41.47], [5.8, 9.74, 39.87], [0.69, 11.51, 39.85], [0.69, 7.96, 39.85], [5.8, 7.07, 38.26], [0.69, 8.85, 38.26], [0.69, 10.62, 38.26], [5.8, 9.74, 36.67], [0.69, 11.52, 36.67], [0.69, 7.96, 36.67], [5.8, 7.07, 35.07], [0.69, 8.85, 35.09], [0.69, 10.62, 35.1], [5.81, 9.73, 33.48], [0.68, 11.53, 33.45], [0.69, 7.95, 33.46], [5.83, 12.35, 31.69], [0.7, 8.89, 31.95], [0.69, 10.56, 32.0]], "relaxed_positions_A": [[5.57, 5.39, 7.27], [1.23, 2.61, 7.27], [3.25, 2.58, 8.67], [3.55, 5.42, 8.67], [0.0, 16.0, 8.7], [6.81, 4.0, 8.46], [5.45, 2.77, 9.79], [1.36, 5.23, 9.79], [2.09, 1.25, 10.77], [4.72, 6.75, 10.77], [0.04, 6.13, 12.0], [6.77, 1.87, 11.99], [3.41, 4.0, 12.08], [3.41, 0.0, 12.04], [2.11, 6.75, 13.34], [4.7, 1.25, 13.34], [5.52, 5.25, 14.16], [1.29, 2.75, 14.16], [3.41, 2.0, 15.45], [3.41, 6.0, 15.45], [0.0, 0.0, 15.45], [0.0, 4.0, 15.45], [5.52, 2.75, 16.75], [1.29, 5.25, 16.75], [2.11, 1.25, 17.56], [4.7, 6.75, 17.56], [0.0, 6.0, 18.86], [0.0, 2.0, 18.86], [3.41, 4.0, 18.86], [3.41, 0.0, 18.86], [2.11, 6.75, 20.15], [4.7, 1.25, 20.15], [5.52, 5.25, 20.97], [1.29, 2.75, 20.97], [3.41, 2.0, 22.26], [3.41, 6.0, 22.26], [0.0, 0.0, 22.26], [0.0, 4.0, 22.26], [5.52, 2.75, 23.56], [1.29, 5.25, 23.56], [2.11, 1.25, 24.38], [4.7, 6.75, 24.38], [6.72, 5.9, 25.78], [6.74, 1.51, 25.47], [3.38, 4.0, 25.74], [3.44, 0.0, 25.69], [2.1, 6.63, 26.94], [4.74, 1.36, 26.88], [5.49, 4.87, 27.77], [1.98, 2.67, 28.9], [4.42, 3.26, 29.61], [4.16, 5.94, 29.62], [0.1, 0.1, 28.67], [0.21, 3.5, 29.94], [4.13, 0.49, 30.19], [0.68, 5.83, 30.23], [5.57, 13.39, 7.27], [1.23, 10.61, 7.27], [3.25, 10.58, 8.67], [3.55, 13.42, 8.67], [0.0, 8.0, 8.7], [6.81, 12.0, 8.46], [5.45, 10.77, 9.79], [1.36, 13.23, 9.79], [2.09, 9.25, 10.77], [4.72, 14.75, 10.77], [0.04, 14.13, 12.0], [6.77, 9.87, 11.99], [3.41, 12.0, 12.08], [3.41, 8.0, 12.04], [2.11, 14.75, 13.34], [4.7, 9.25, 13.34], [5.52, 13.25, 14.16], [1.29, 10.75, 14.16], [3.41, 10.0, 15.45], [3.41, 14.0, 15.45], [0.0, 8.0, 15.45], [0.0, 12.0, 15.45], [5.52, 10.75, 16.75], [1.29, 13.25, 16.75], [2.11, 9.25, 17.56], [4.7, 14.75, 17.56], [0.0, 14.0, 18.86], [0.0, 10.0, 18.86], [3.41, 12.0, 18.86], [3.41, 8.0, 18.86], [2.11, 14.75, 20.15], [4.7, 9.25, 20.15], [5.52, 13.25, 20.97], [1.29, 10.75, 20.97], [3.41, 10.0, 22.26], [3.41, 14.0, 22.26], [0.0, 8.0, 22.26], [0.0, 12.0, 22.26], [5.52, 10.75, 23.56], [1.29, 13.25, 23.56], [2.11, 9.25, 24.38], [4.7, 14.75, 24.38], [0.09, 14.2, 25.64], [6.84, 10.46, 25.64], [3.45, 12.03, 25.61], [3.37, 7.95, 25.69], [2.22, 14.7, 26.95], [4.53, 9.24, 27.13], [5.43, 13.37, 27.66], [1.34, 11.12, 27.64], [3.98, 8.65, 29.66], [4.02, 13.89, 29.68], [0.36, 8.45, 28.64], [6.56, 11.93, 28.97], [3.83, 11.18, 30.21], [1.05, 13.64, 30.14], [2.39, 4.39, 43.16], [4.09, 6.21, 43.0], [4.09, 2.57, 43.0], [2.39, 1.73, 41.48], [4.09, 3.52, 41.51], [4.09, 5.27, 41.51], [2.39, 4.4, 39.9], [4.09, 6.17, 39.88], [4.09, 2.62, 39.88], [2.39, 1.73, 38.29], [4.09, 3.51, 38.29], [4.09, 5.28, 38.29], [2.39, 4.39, 36.7], [4.09, 6.18, 36.69], [4.09, 2.61, 36.69], [2.39, 1.73, 35.09], [4.09, 3.51, 35.1], [4.09, 5.28, 35.09], [2.41, 4.39, 33.48], [4.09, 6.18, 33.46], [4.09, 2.6, 33.44], [2.4, 7.05, 31.83], [4.1, 3.57, 31.97], [4.1, 5.25, 31.93], [2.39, 15.06, 43.16], [4.09, 0.88, 43.0], [4.09, 13.24, 43.0], [2.39, 12.4, 41.48], [4.09, 14.18, 41.51], [4.09, 15.94, 41.51], [2.39, 15.06, 39.9], [4.09, 0.84, 39.88], [4.09, 13.28, 39.88], [2.39, 12.4, 38.29], [4.09, 14.18, 38.29], [4.09, 15.95, 38.29], [2.39, 15.06, 36.69], [4.09, 0.84, 36.68], [4.1, 13.28, 36.69], [2.39, 12.39, 35.09], [4.1, 14.17, 35.09], [4.09, 15.95, 35.06], [2.39, 15.07, 33.48], [4.08, 0.86, 33.43], [4.09, 13.25, 33.48], [2.38, 1.77, 31.64], [4.11, 14.17, 32.02], [4.1, 15.86, 31.95], [2.39, 9.73, 43.16], [4.09, 11.55, 43.0], [4.09, 7.91, 43.0], [2.39, 7.06, 41.48], [4.09, 8.85, 41.51], [4.09, 10.61, 41.51], [2.39, 9.73, 39.9], [4.09, 11.51, 39.88], [4.09, 7.95, 39.88], [2.39, 7.06, 38.29], [4.09, 8.84, 38.29], [4.09, 10.61, 38.29], [2.39, 9.73, 36.69], [4.1, 11.51, 36.68], [4.09, 7.95, 36.69], [2.39, 7.06, 35.09], [4.1, 8.84, 35.08], [4.1, 10.61, 35.07], [2.38, 9.72, 33.49], [4.11, 11.51, 33.46], [4.09, 7.93, 33.47], [2.4, 12.37, 31.85], [4.08, 8.84, 31.98], [4.1, 10.53, 31.96], [5.8, 4.39, 43.16], [0.69, 6.21, 43.0], [0.69, 2.57, 43.0], [5.8, 1.73, 41.48], [0.69, 3.52, 41.51], [0.69, 5.27, 41.51], [5.8, 4.4, 39.9], [0.69, 6.17, 39.88], [0.69, 2.62, 39.88], [5.8, 1.73, 38.29], [0.69, 3.51, 38.29], [0.69, 5.28, 38.29], [5.8, 4.4, 36.7], [0.69, 6.18, 36.69], [0.69, 2.61, 36.69], [5.79, 1.73, 35.09], [0.69, 3.5, 35.1], [0.69, 5.28, 35.09], [5.78, 4.4, 33.5], [0.69, 6.19, 33.48], [0.69, 2.61, 33.5], [5.8, 7.06, 31.84], [0.69, 3.51, 32.06], [0.69, 5.22, 32.02], [5.8, 15.06, 43.16], [0.69, 0.88, 43.0], [0.69, 13.24, 43.0], [5.8, 12.4, 41.48], [0.69, 14.18, 41.51], [0.69, 15.94, 41.51], [5.8, 15.06, 39.9], [0.69, 0.84, 39.88], [0.69, 13.28, 39.88], [5.8, 12.4, 38.29], [0.69, 14.18, 38.29], [0.69, 15.95, 38.29], [5.8, 15.06, 36.69], [0.69, 0.84, 36.69], [0.69, 13.28, 36.68], [5.8, 12.39, 35.08], [0.69, 14.18, 35.06], [0.69, 15.96, 35.09], [5.8, 15.06, 33.47], [0.7, 0.87, 33.49], [0.68, 13.28, 33.43], [5.8, 1.75, 31.83], [0.69, 14.31, 31.9], [0.7, 0.01, 31.97], [5.8, 9.73, 43.16], [0.69, 11.55, 43.0], [0.69, 7.91, 43.0], [5.8, 7.06, 41.48], [0.69, 8.85, 41.51], [0.69, 10.61, 41.51], [5.8, 9.73, 39.9], [0.69, 11.51, 39.88], [0.69, 7.95, 39.88], [5.8, 7.06, 38.29], [0.69, 8.84, 38.29], [0.69, 10.61, 38.29], [5.8, 9.73, 36.7], [0.69, 11.51, 36.69], [0.69, 7.95, 36.69], [5.79, 7.06, 35.09], [0.69, 8.84, 35.09], [0.68, 10.62, 35.1], [5.81, 9.72, 33.47], [0.68, 11.52, 33.46], [0.69, 7.95, 33.48], [5.83, 12.34, 31.68], [0.7, 8.87, 31.93], [0.68, 10.56, 31.98]], "largest_force_eV_per_A": 0.017}, "notes_on_the_results": {"warnings": ["The joined cell has rearranged, moving an atom of S in Ag₂BaGeS₄ by 2.7 Å, and another search could end elsewhere.", "The crystals have begun to react or mix, and the values include that. These atoms have lost at least half of their shortest bonds to their own crystal, and are bonded to the other: 1 Ag of Ag₂BaGeS₄ (from S to B), 1 Ge of Ag₂BaGeS₄ (from S to B) and 2 S of Ag₂BaGeS₄ (from Ge to B)."]}, "run_times": ["structure search with the learned potential PET-MAD and D3 (256 atoms): 774 s on 16 vCPUs (AMD EPYC).", "r²SCAN+rVV10 potentials and edges of a bulk crystal in our DFT code (8 atoms): 5 s on 16 vCPUs (AMD EPYC).", "HSE06 band edges of a bulk crystal in our DFT code (8 atoms): 12 s on 16 vCPUs (AMD EPYC).", "r²SCAN+rVV10 relaxation of a slab in our DFT code, 3 runs (112 to 256 atoms): 148 to 3,315 s each on 16 vCPUs (Intel Xeon).", "r²SCAN+rVV10 single point of a slab in our DFT code (256 atoms): 394 s on 60 vCPUs (AMD EPYC).", "r²SCAN+rVV10 single point of a slab in our DFT code, 2 runs (112 to 144 atoms): 190 to 205 s each on 16 vCPUs (Intel Xeon)."]}